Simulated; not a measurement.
{"material": "Pm-3m TmIn₃(100) on P-4m2 AlInAs₂(100) [zincblende (110)]", "family": "metals on semiconductors and insulators", "design": {"substrate": "AlInAs2", "film": "TmIn3", "fit": 1}, "method": "One abrupt interface between two stoichiometric slabs in vacuum, at 0 K, with the film strained to the substrate. Indices are on the axes of each space group's standard setting. Each crystal was relaxed beforehand in r²SCAN+rVV10 in VASP. The learned potential PET-MAD ranked its faces and endings, and with D3 chose the arrangement, and but for magnetic metals and some other magnets set the film's thinning and inner displacements and each slab's far face, which DFT holds as they are. r²SCAN+rVV10 in our DFT code (PAW, 480 eV, dipole correction) relaxed up to 6 Å on each side of the interface, and the same atoms of each slab alone, for up to three pairs of endings. The values are those of the pair with the highest work of separation less the cost of its two cuts, which is the potential's less what the bare slabs gain in DFT. Band edges are those of the unstrained bulk crystals in HSE06, plus any spin–orbit shift from r²SCAN in VASP, lined up by the atoms' potentials in each slab's middle, and followed to the interface along any field there.", "check_against_measurements": {"summary": "The barriers were compared with published measurements on 249 pairs, whatever face was measured and with a pair's two barriers related by its measured gap, and were 0.45 eV off for electrons and 0.53 for holes (root mean square), with the largest misses on wide gaps. Their differences between two substrates under one metal beat predicting none, though for electrons only narrowly without the gaps of over 5 eV, but those between two metals on one substrate didn't: they were 0.44 eV off against 0.38, though 70% of those measured at 0.2 eV or more had the right sign. The works were compared with those of 62 pairs, mostly from liquid drops on ceramics or glass and then raised by 28% (the median by which the solid metals' calculated surface energies exceed their liquids' measured surface tensions), and were 0.76 J/m² too high on average, most of all on nitrides, SiC and diamond, and their differences were worse than predicting none (1.04 against 0.54 J/m²). The dipole is unchecked. Where two metals' barriers were calculated to differ by 0.65 eV or more, the measured difference was typically a third of that, so a ranking of metals is the calculation's, and may not hold in real contacts. The 25 electron barriers that were calculated at 0.6 eV or less, with 1.5 eV or more for holes, were 0.5 eV too low on average. About a fifth of the library was added after this comparison: most of its magnets, ordered alloys and semimetals, every crystal of over 24 atoms, and those with Pr, Nd or a noble gas. Eleven electron barriers with those metals, seven of them Cr's, were then 0.77 eV off, or 0.43 without Cr on BN, which was 2.2 eV too low. Three more were stopped unfinished.", "properties": {"electron barrier": {"bar": "missed, with an error in a change of substrate of 0.63 eV, against a bar of 0.40 and 1.31 for predicting no change", "least_change_taken_as_resolved": "0.65 eV"}, "hole barrier": {"bar": "missed, with an error in a change of substrate of 0.80 eV, against a bar of 0.40 and 1.71 for predicting no change", "least_change_taken_as_resolved": "0.8 eV"}}, "failed": {"a barrier's change between two metals on one substrate": "an error of 0.44 eV, against a bar of 0.40 and 0.38 for predicting no change", "work of separation": "an error in a change of 1.04 J/m², against a bar of 0.45 and 0.54 for predicting no change"}}, "known_limit": "Against measurements of liquid metals on crystals with a gap, this method's works of separation did worse than predicting no change. They are those of ideal, clean faces, and can be many times the measured ones, above all on diamond, SiC and nitrides. Where our DFT code holds a lanthanide's 4f shell in the core, it uses pslibrary's PAW files with an added f projector. That projector was set by agreement with VASP, so a repeat in VASP isn't wholly independent.", "warnings": ["Under this face, AlInAs₂'s ordered cell has planes with unlike shares of In and Al, where a random alloy's are alike. So its bare levels and the values belong to this ordering and ending, and needn't be the alloy's.", "The 4f electrons of Tm are held in the core, as for a trivalent atom, by pslibrary's PAW files with an added f projector that was set by agreement with VASP.", "AlInAs₂ is a small ordered cell, which stands for a crystal whose mixed atoms are usually disordered. Its gap and band edges may differ from a random one's by a few tenths of an eV.", "Nothing tests how far the two crystals would react in time, or whether this interface could be grown. Other faces, endings or oxygen contents can give very different values."], "substrate": {"formula": "AlInAs2", "space_group": "P-4m2", "lattice_lengths_A": [4.14, 4.14, 5.898], "face": "(100)", "cells_in_the_ending": 1, "outer_planes_before_relaxing": "InAs, AlAs at 2.1 Å", "on_the_relaxed_bare_face": "each element's outermost atom lies at a depth of 0.0 Å for As, 0.7 Å for In and 2.2 Å for Al", "hse06_gap_eV": 1.4, "r2scan_rvv10_gap_without_spin_orbit_coupling_eV": 1.22, "spin_orbit_coupling_included": true, "bare_ionisation_energy_eV": 5.33, "bare_electron_affinity_eV": 3.93}, "film": {"formula": "TmIn3", "space_group": "Pm-3m", "lattice_lengths_A": [4.554, 4.554, 4.554], "face": "(100)", "cells_in_the_ending": 1, "outer_planes_before_relaxing": "TmIn, In₂ at 2.3 Å", "on_the_relaxed_bare_face": "each element's outermost atom lies at a depth of 0.0 Å for In and 0.2 Å for Tm", "note": "The lattice lengths are the unstrained crystal's, and the bare levels the strained film's.", "bare_work_function_eV": 3.64}, "fit": "6 cells of TmIn₃(100) on 5 of AlInAs₂(100), with [012] along [02-1], in 122.1 Å² and 192 atoms; the film is strained by +1.6% and −3.5% in the plane and +1.0% along its normal", "values": {"electron_barrier_eV": 0.54, "hole_barrier_eV": 0.85, "work_of_separation_J_per_m2": 1.2, "shortest_distance_across_A": 2.71, "interface_dipole_eV": -0.84}, "standard_errors": {}, "definitions": {"electron_barrier_eV": "The substrate's conduction edge less the Fermi level.", "hole_barrier_eV": "The Fermi level less the substrate's valence edge.", "work_of_separation_J_per_m2": "The energy to part the interface into two relaxed slabs, with the film still strained.", "shortest_distance_across_A": "The shortest distance between an atom of the substrate and one of the film.", "interface_dipole_eV": "How far joining raises the film's levels against the substrate's, from where a common vacuum level puts them."}, "search": ["the learned potential PET-MAD, with D3's dispersion, relaxed 32 placings of 4 pairs of endings, and has a work of separation of 1.21 J/m² for this one", "AlInAs₂ ends, before relaxing and in one cell of its face, in InAs, AlAs at 2.1 Å", "TmIn₃ ends, before relaxing and in one cell of its face, in TmIn, In₂ at 2.3 Å", "AlInAs₂'s indices are on its ordered cell's axes, and its (100) is the (110) face of its parent zincblende", "the potential has no spin, and was given Y in place of Tm"], "other_endings": ["in the same DFT with AlInAs₂ ending in AlAs, InAs at 2.1 Å, which ranks 0.06 J/m² behind: electron barrier 0.40 eV, hole barrier 1.00 eV, dipole −0.81 eV and work of separation 1.13 J/m², with a bare ionisation energy of 5.45 eV for AlInAs₂ and Tm–As nearest across (its joined cell's furthest atom, of In, moved 0.78 Å)", "in the same DFT with AlInAs₂ ending in AlAs, InAs at 2.1 Å and TmIn₃ ending in In₂, TmIn at 2.3 Å, which ranks 0.33 J/m² behind: electron barrier 0.58 eV, hole barrier 0.82 eV, dipole −0.34 eV and work of separation 0.87 J/m², with a bare ionisation energy of 5.45 eV for AlInAs₂, a bare work function of 4.29 eV for TmIn₃ and In–As nearest across (its joined cell's furthest atom, of In, moved 0.41 Å)"], "bonding": "shortest distance across 2.71 Å (Tm–As, the film's atom first); contacts within 1.17 times their covalent radii and 0.7 Å of both atoms' shortest: Tm–As 7.4 per nm² at 2.71–3.54 Å, In–As 2.5 per nm² at 2.81–3.03 Å, Tm–In 5.7 per nm² at 2.86–3.48 Å, In–In 4.1 per nm² at 2.87–3.31 Å", "structure": {"cell_A": [[-8.28, 5.898, 0.0], [-4.14, -11.796, 0.0], [0.0, 0.0, 50.4]], "symbols": "Al As In As Al As In As Al As In As Al As In As Al As In As Al As In As Al As In As Al As In As Al As In As Al As In As Al As In As Al As In As Al As In As Al As In As Al As In As Al As In As Al As In As Al As In As Al As In As Al As In As Al As In As Al As In As Al As In As Al As In As Al As In As Al As In As Al As In As Al As In As Al As In As Al As In As In In Tm In In In Tm In In In Tm In In In Tm In In In Tm In In In Tm In In In Tm In In In Tm In In In Tm In In In Tm In In In Tm In In In Tm In In In Tm In In In Tm In In In Tm In In In Tm In In In Tm In In In Tm In", "substrate_atoms": 120, "positions_from_the_learned_potential_A": [[-6.21, -3.34, 7.27], [-8.28, -4.43, 6.52], [-8.28, -5.86, 8.76], [-6.21, -1.58, 8.93], [-6.21, -2.97, 10.98], [-8.28, -4.32, 10.92], [-8.28, -5.9, 13.02], [-6.21, -1.6, 13.02], [-6.21, -2.95, 15.09], [-8.28, -4.3, 15.09], [-8.28, -5.9, 17.16], [-6.21, -1.6, 17.16], [-6.21, -2.95, 19.23], [-8.28, -4.3, 19.23], [-8.28, -5.9, 21.3], [-6.21, -1.6, 21.3], [-6.21, -2.95, 23.37], [-8.28, -4.3, 23.37], [-8.28, -5.98, 25.34], [-6.18, -1.57, 25.43], [-6.14, -2.9, 27.48], [-8.24, -4.2, 27.25], [-8.19, -5.51, 29.41], [-6.04, -1.73, 29.67], [-6.21, 2.56, 7.27], [-8.28, 1.47, 6.52], [-8.28, 0.03, 8.76], [-6.21, 4.32, 8.93], [-6.21, 2.93, 10.98], [-8.28, 1.58, 10.92], [-8.28, 0.0, 13.02], [-6.21, 4.3, 13.02], [-6.21, 2.95, 15.09], [-8.28, 1.6, 15.09], [-8.28, 0.0, 17.16], [-6.21, 4.3, 17.16], [-6.21, 2.95, 19.23], [-8.28, 1.6, 19.23], [-8.28, 0.0, 21.3], [-6.21, 4.3, 21.3], [-6.21, 2.95, 23.37], [-8.28, 1.6, 23.37], [-8.24, 0.05, 25.48], [-6.23, 4.26, 25.49], [-6.2, 3.03, 27.66], [-8.23, 1.59, 27.64], [-8.38, -0.13, 29.63], [-10.38, -7.29, 29.72], [-2.07, -3.34, 7.27], [-4.14, -4.43, 6.52], [-4.14, -5.86, 8.76], [-2.07, -1.58, 8.93], [-2.07, -2.97, 10.98], [-4.14, -4.32, 10.92], [-4.14, -5.9, 13.02], [-2.07, -1.6, 13.02], [-2.07, -2.95, 15.09], [-4.14, -4.3, 15.09], [-4.14, -5.9, 17.16], [-2.07, -1.6, 17.16], [-2.07, -2.95, 19.23], [-4.14, -4.3, 19.23], [-4.14, -5.9, 21.3], [-2.07, -1.6, 21.3], [-2.07, -2.95, 23.37], [-4.14, -4.3, 23.37], [-4.16, -5.85, 25.47], [-2.09, -1.65, 25.48], [-2.04, -2.99, 27.56], [-4.13, -4.34, 27.65], [-4.14, -6.18, 29.57], [-2.07, -1.8, 29.71], [-6.21, -9.24, 7.27], [-4.14, 1.47, 6.52], [-4.14, 0.03, 8.76], [-6.21, -7.48, 8.93], [-6.21, -8.86, 10.98], [-4.14, 1.58, 10.92], [-4.14, 0.0, 13.02], [-6.21, -7.5, 13.02], [-6.21, -8.85, 15.09], [-4.14, 1.6, 15.09], [-4.14, 0.0, 17.16], [-6.21, -7.5, 17.16], [-6.21, -8.85, 19.23], [-4.14, 1.6, 19.23], [-4.14, 0.0, 21.3], [-6.21, -7.5, 21.3], [-6.21, -8.85, 23.37], [-4.14, 1.6, 23.37], [-4.12, 0.02, 25.45], [-6.19, -7.5, 25.43], [-6.29, -8.8, 27.5], [-4.17, 1.61, 27.55], [-4.01, 0.18, 29.74], [-6.42, -7.62, 29.67], [-10.35, -3.34, 7.27], [-4.14, -10.33, 6.52], [-4.14, -11.76, 8.76], [-10.35, -1.58, 8.93], [-10.35, -2.97, 10.98], [-4.14, -10.22, 10.92], [0.0, 0.0, 13.02], [-10.35, -1.6, 13.02], [-10.35, -2.95, 15.09], [-4.14, -10.2, 15.09], [0.0, 0.0, 17.16], [-10.35, -1.6, 17.16], [-10.35, -2.95, 19.23], [-4.14, -10.2, 19.23], [0.0, 0.0, 21.3], [-10.35, -1.6, 21.3], [-10.35, -2.95, 23.37], [-4.14, -10.2, 23.37], [-0.03, -0.05, 25.41], [-10.35, -1.52, 25.35], [-10.38, -2.99, 27.27], [-4.22, -10.17, 27.43], [-4.31, -11.51, 29.64], [-10.33, -1.89, 29.37], [-7.31, 2.04, 43.88], [-8.34, -0.91, 43.87], [-6.27, 0.07, 41.36], [-9.38, 1.06, 41.49], [-7.31, 2.04, 39.07], [-8.34, -0.91, 39.07], [-6.28, 0.05, 36.72], [-9.36, 1.05, 36.71], [-7.28, 2.03, 34.31], [-8.35, -0.94, 34.42], [-6.3, -0.22, 32.13], [-9.27, 1.09, 32.17], [-9.38, -3.86, 43.88], [-10.41, -6.81, 43.87], [-8.34, -5.82, 41.36], [-11.45, -4.84, 41.49], [-9.38, -3.86, 39.07], [-10.41, -6.8, 39.07], [-8.35, -5.84, 36.71], [-11.42, -4.85, 36.73], [-9.34, -3.87, 34.4], [-10.52, -6.89, 34.41], [-8.49, -6.17, 32.23], [-11.47, -4.72, 32.22], [-3.17, -5.82, 43.88], [-4.2, -8.77, 43.87], [-10.41, -1.89, 41.36], [-5.24, -6.8, 41.49], [-3.17, -5.82, 39.07], [-4.2, -8.77, 39.07], [-10.42, -1.89, 36.73], [-5.25, -6.77, 36.72], [-3.15, -5.69, 34.39], [-4.22, -8.71, 34.41], [-10.42, -1.8, 32.12], [-5.17, -6.46, 32.27], [-5.24, -1.89, 43.88], [-6.27, -4.84, 43.87], [-4.2, -3.86, 41.36], [-7.31, -2.87, 41.49], [-5.24, -1.89, 39.07], [-6.27, -4.84, 39.07], [-4.18, -3.84, 36.78], [-7.32, -2.89, 36.79], [-5.22, -2.0, 34.38], [-6.29, -4.74, 34.34], [-3.93, -3.47, 31.53], [-7.49, -3.3, 31.66], [-1.1, 0.07, 43.88], [-2.13, -2.88, 43.87], [-8.34, 4.01, 41.36], [-3.17, -0.91, 41.49], [-1.1, 0.08, 39.07], [-2.13, -2.87, 39.07], [-8.36, 4.0, 36.75], [-3.18, -0.89, 36.67], [-1.02, 0.15, 34.4], [-2.11, -2.85, 34.35], [-8.31, 4.04, 31.91], [-3.11, -0.65, 32.44], [-7.31, -7.79, 43.88], [-4.2, 1.06, 43.87], [-6.27, -9.76, 41.36], [-5.24, 3.03, 41.49], [-7.31, -7.79, 39.07], [-4.2, 1.06, 39.07], [-6.24, -9.75, 36.78], [-5.25, 3.02, 36.8], [-7.29, -7.85, 34.47], [-4.25, 1.13, 34.48], [-6.23, -9.49, 31.97], [-5.28, 2.68, 31.75]], "relaxed_positions_A": [[-6.21, -3.34, 7.27], [-8.28, -4.43, 6.52], [-8.28, -5.86, 8.76], [-6.21, -1.58, 8.93], [-6.21, -2.97, 10.98], [-8.28, -4.32, 10.92], [-8.28, -5.9, 13.02], [-6.21, -1.6, 13.02], [-6.21, -2.95, 15.09], [-8.28, -4.3, 15.09], [-8.28, -5.9, 17.16], [-6.21, -1.6, 17.16], [-6.21, -2.95, 19.23], [-8.28, -4.3, 19.23], [-8.28, -5.9, 21.3], [-6.21, -1.6, 21.3], [-6.21, -2.95, 23.37], [-8.28, -4.3, 23.37], [-8.29, -5.95, 25.37], [-6.18, -1.57, 25.43], [-6.13, -2.87, 27.51], [-8.24, -4.16, 27.27], [-8.25, -5.52, 29.4], [-5.9, -1.72, 29.72], [-6.21, 2.56, 7.27], [-8.28, 1.47, 6.52], [-8.28, 0.03, 8.76], [-6.21, 4.32, 8.93], [-6.21, 2.93, 10.98], [-8.28, 1.58, 10.92], [-8.28, 0.0, 13.02], [-6.21, 4.3, 13.02], [-6.21, 2.95, 15.09], [-8.28, 1.6, 15.09], [-8.28, 0.0, 17.16], [-6.21, 4.3, 17.16], [-6.21, 2.95, 19.23], [-8.28, 1.6, 19.23], [-8.28, 0.0, 21.3], [-6.21, 4.3, 21.3], [-6.21, 2.95, 23.37], [-8.28, 1.6, 23.37], [-8.25, 0.03, 25.47], [-6.23, 4.28, 25.49], [-6.22, 3.04, 27.67], [-8.22, 1.56, 27.6], [-8.23, -0.15, 29.61], [-10.48, -7.25, 29.72], [-2.07, -3.34, 7.27], [-4.14, -4.43, 6.52], [-4.14, -5.86, 8.76], [-2.07, -1.58, 8.93], [-2.07, -2.97, 10.98], [-4.14, -4.32, 10.92], [-4.14, -5.9, 13.02], [-2.07, -1.6, 13.02], [-2.07, -2.95, 15.09], [-4.14, -4.3, 15.09], [-4.14, -5.9, 17.16], [-2.07, -1.6, 17.16], [-2.07, -2.95, 19.23], [-4.14, -4.3, 19.23], [-4.14, -5.9, 21.3], [-2.07, -1.6, 21.3], [-2.07, -2.95, 23.37], [-4.14, -4.3, 23.37], [-4.16, -5.88, 25.44], [-2.08, -1.65, 25.49], [-2.04, -3.04, 27.57], [-4.14, -4.33, 27.54], [-4.12, -5.97, 29.6], [-2.09, -1.96, 29.78], [-6.21, -9.24, 7.27], [-4.14, 1.47, 6.52], [-4.14, 0.03, 8.76], [-6.21, -7.48, 8.93], [-6.21, -8.86, 10.98], [-4.14, 1.58, 10.92], [-4.14, 0.0, 13.02], [-6.21, -7.5, 13.02], [-6.21, -8.85, 15.09], [-4.14, 1.6, 15.09], [-4.14, 0.0, 17.16], [-6.21, -7.5, 17.16], [-6.21, -8.85, 19.23], [-4.14, 1.6, 19.23], [-4.14, 0.0, 21.3], [-6.21, -7.5, 21.3], [-6.21, -8.85, 23.37], [-4.14, 1.6, 23.37], [-4.12, 0.02, 25.46], [-6.21, -7.49, 25.42], [-6.29, -8.78, 27.51], [-4.18, 1.64, 27.52], [-3.83, 0.25, 29.72], [-6.37, -7.58, 29.68], [-10.35, -3.34, 7.27], [-4.14, -10.33, 6.52], [-4.14, -11.76, 8.76], [-10.35, -1.58, 8.93], [-10.35, -2.97, 10.98], [-4.14, -10.22, 10.92], [0.0, 0.0, 13.02], [-10.35, -1.6, 13.02], [-10.35, -2.95, 15.09], [-4.14, -10.2, 15.09], [0.0, 0.0, 17.16], [-10.35, -1.6, 17.16], [-10.35, -2.95, 19.23], [-4.14, -10.2, 19.23], [0.0, 0.0, 21.3], [-10.35, -1.6, 21.3], [-10.35, -2.95, 23.37], [-4.14, -10.2, 23.37], [-0.03, -0.03, 25.43], [-10.35, -1.54, 25.36], [-10.39, -2.96, 27.34], [-4.22, -10.16, 27.46], [-4.6, -11.44, 29.7], [-10.32, -1.75, 29.39], [-7.26, 2.09, 43.68], [-8.3, -0.86, 43.67], [-6.23, 0.12, 41.17], [-9.34, 1.11, 41.3], [-7.26, 2.09, 38.88], [-8.3, -0.86, 38.88], [-6.23, 0.11, 36.6], [-9.3, 1.11, 36.57], [-7.25, 2.08, 34.22], [-8.28, -0.9, 34.29], [-6.22, -0.13, 32.07], [-9.26, 1.16, 32.03], [-9.33, -3.81, 43.68], [-10.37, -6.76, 43.67], [-8.3, -5.77, 41.17], [-11.41, -4.79, 41.3], [-9.33, -3.8, 38.88], [-10.37, -6.75, 38.88], [-8.31, -5.78, 36.55], [-11.39, -4.8, 36.6], [-9.31, -3.83, 34.31], [-10.46, -6.84, 34.3], [-8.41, -6.15, 32.19], [-11.36, -4.67, 32.09], [-3.12, -5.77, 43.68], [-4.16, -8.72, 43.67], [-10.37, -1.84, 41.17], [-5.2, -6.75, 41.3], [-3.12, -5.77, 38.88], [-4.16, -8.72, 38.88], [-10.36, -1.84, 36.56], [-5.18, -6.73, 36.57], [-3.08, -5.67, 34.32], [-4.15, -8.69, 34.32], [-10.38, -1.75, 32.1], [-5.11, -6.52, 32.23], [-5.19, -1.84, 43.68], [-6.23, -4.79, 43.67], [-4.16, -3.81, 41.17], [-7.27, -2.82, 41.3], [-5.19, -1.84, 38.88], [-6.23, -4.79, 38.88], [-4.14, -3.79, 36.61], [-7.27, -2.83, 36.62], [-5.24, -1.91, 34.32], [-6.26, -4.72, 34.26], [-3.95, -3.53, 31.85], [-7.51, -3.23, 31.66], [-1.05, 0.12, 43.68], [-2.09, -2.83, 43.67], [-8.3, 4.06, 41.17], [-3.13, -0.86, 41.3], [-1.05, 0.13, 38.88], [-2.09, -2.82, 38.88], [-8.31, 4.06, 36.61], [-3.12, -0.83, 36.52], [-0.96, 0.2, 34.31], [-2.03, -2.79, 34.32], [-8.31, 4.11, 31.91], [-3.07, -0.64, 32.39], [-7.26, -7.74, 43.68], [-4.16, 1.11, 43.67], [-6.23, -9.71, 41.17], [-5.2, 3.08, 41.3], [-7.26, -7.74, 38.88], [-4.16, 1.11, 38.88], [-6.22, -9.69, 36.63], [-5.22, 3.07, 36.63], [-7.22, -7.8, 34.39], [-4.23, 1.19, 34.36], [-6.27, -9.48, 31.94], [-5.28, 2.73, 31.58]], "largest_force_eV_per_A": 0.06}, "run_times": ["structure search with the learned potential PET-MAD and D3 (192 atoms): 376 s on 16 vCPUs (AMD EPYC).", "r²SCAN+rVV10 potentials and edges of a bulk crystal in our DFT code (4 atoms): 4 s on 16 vCPUs (AMD EPYC).", "HSE06 band edges of a bulk crystal in our DFT code (4 atoms): 7 s on 16 vCPUs (AMD EPYC).", "r²SCAN+rVV10 relaxation of a slab in our DFT code, 7 runs (72 to 192 atoms): 56 to 1,460 s each on 16 vCPUs (AMD EPYC, Intel Xeon).", "r²SCAN+rVV10 single point of a slab in our DFT code, 3 runs (192 atoms): 428 to 575 s each on 60 vCPUs (Intel Xeon).", "r²SCAN+rVV10 single point of a slab in our DFT code, 4 runs (72 to 120 atoms): 90 to 298 s each on 16 vCPUs (AMD EPYC)."]}